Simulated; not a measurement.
{"formula": "Y8NiCu2", "space_group": "C2/m", "property": "Bader charges", "method": {"name": "r²SCAN, with Bader's analysis of the density", "program": "our DFT code", "known_error": "In our tests on over 100 crystals, our DFT code's and VASP's mean charges of an element differed by 0.01 e in the median, and by about 0.3 e at most, in perchlorates, where our DFT code's match a calculation with all the electrons."}, "notes": ["Sites are numbered by element in the order of the structure's list, and are given only where an element's atoms differ by 0.05 e or more.", "A Bader charge is not an oxidation state: in a salt it's usually smaller, and in an alloy it also counts how the atoms share the space.", "Our own script averages the atoms' charges, and gives any maximum of the density on a bond between two like atoms of a non-metal or metalloid to those atoms.", "Electrons between the atoms, as in an electride, count as an atom's unless the density has a maximum there.", "The remaining notes are on the crystal's structure and ground state.", "r²SCAN can give a metal moments that are too large, or that the real one lacks, and can choose the wrong order."], "caution": "The crystal's structure or ground state is in some doubt; see the notes after the results.", "structure": {"cell": {"a": 17.383, "b": 5.107, "c": 6.674, "beta": 106.64}, "sites": [["Y", "4i", 0.0891, 0, 0.4406], ["Y", "4i", 0.1673, 0, 0.9771], ["Y", "4i", 0.3002, 0, 0.6712], ["Y", "4i", 0.4655, 0, 0.2064], ["Ni", "2a", 0, 0, 0], ["Cu", "4i", 0.3147, 0, 0.2732]], "relaxed_in": "r²SCAN", "starting_structure": "a guess, made by putting other elements into a known structure and scaling its cell"}, "values": {"mean_charges_e": {"Y": 1.03, "Ni": -2.95, "Cu": -2.63}, "charges_of_unlike_sites_e": {"Y1": 0.75, "Y2": 1.23, "Y3": 1.04, "Y4": 1.07}, "mean_basin_volumes_Å3": {"Y": 21.9, "Ni": 38.4, "Cu": 35.1}}, "ground_state": {"method": "r²SCAN", "program": "our DFT code", "energy_above_hull_meV_per_atom": 51, "magnetic_order": "antiferromagnetic", "kind_of_order_is_decided_in_this_method": false}, "notes_on_the_results": {"notes": ["The remaining notes are on the crystal's structure and ground state.", "The magnetic order is undecided, since the lowest states are too close to rank with confidence."]}, "run_times": {"this_property": ["Our DFT code, r²SCAN single point with Bader charges (22 atoms, 160 k-points, spin-polarised): 3.8 min on 16 vCPUs (AMD EPYC)."]}}